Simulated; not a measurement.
{"formula": "Ba2VO2F5", "space_group": "P-1", "property": "effective masses", "method": {"name": "r²SCAN without spin–orbit coupling or phonons, as the bare bands' conductivity masses, averaged over each edge's carriers at 300 K", "program": "The DFT code and BoltzTraP2 26.3.1"}, "notes": ["A carrier's mass is the harmonic mean over directions.", "The distance to the next band is the least at one k-point, among the states within 0.1 eV of the edge.", "A density-of-states mass gives the effective density of states at 300 K, and can lie under the conductivity mass where a band isn't parabolic.", "Values are capped at 50 mₑ. A heavier mass is only rough, and the interpolation's noise can make it far too light.", "Coordinates of k are in the reciprocal axes of the conventional cell.", "The remaining notes are on the crystal's structure and ground state.", "In our tests on thirteen oxides of pentavalent V, the gap in r²SCAN was from 13% narrower than the measured one to 30% wider, and more often wider."], "caution": "Some of these results are doubtful; see the notes after them.", "structure": {"cell": {"a": 5.795, "b": 7.632, "c": 8.71, "alpha": 102.15, "beta": 108.24, "gamma": 110.48}, "sites": [["Ba", "2i", 0.0319, 0.2392, 0.3918], ["Ba", "2i", 0.2757, 0.7771, 0.2295], ["V", "2i", 0.3956, 0.3067, 0.0931], ["O", "2i", 0.0908, 0.2559, 0.0853], ["O", "2i", 0.4941, 0.1649, 0.1848], ["F", "2i", 0.175, 0.6044, 0.4291], ["F", "2i", 0.2562, 0.0159, 0.4925], ["F", "2i", 0.2674, 0.1506, 0.8584], ["F", "2i", 0.2933, 0.5371, 0.9526], ["F", "2i", 0.4393, 0.4556, 0.7142]], "relaxed_in": "r²SCAN", "starting_structure": "a guess, made by putting other elements into another crystal's structure, and relaxing or resizing it with learned potentials"}, "values": {"electron_mass_mₑ": "over 50", "electron_masses_by_direction_mₑ": {"at 13° from b": 27, "at 11° from a": "over 50", "at 10° from the normal to the ab plane": "over 50"}, "electron_density_of_states_mass_mₑ": 23, "effective_density_of_conduction_states_at_300_K_per_cm3": 2.9e+21, "conduction_bottom_at": "zone-boundary point k = (0, 0, 0.5)", "distance_to_the_next_conduction_band_eV": 0.0, "hole_mass_mₑ": 31, "hole_masses_by_direction_mₑ": {"at 9° from [11−1]": 14, "at 12° from [111]": "over 50", "at 13° from [1−10]": "over 50"}, "hole_density_of_states_mass_mₑ": 19, "effective_density_of_valence_states_at_300_K_per_cm3": 2e+21, "valence_top_at": "Γ", "distance_to_the_next_valence_band_eV": 0.05}, "ground_state": {"method": "r²SCAN", "program": "dft", "energy_above_hull_meV_per_atom": 0, "magnetic_order": "none"}, "notes_on_the_results": {"notes": ["The conduction band comes within 0.02 eV of its bottom at Γ too.", "Electrons, whose edge lies at the zone-boundary point k = (0, 0, 0.5): 26.6 mₑ at 13° from b, 80 at 11° from a and 180 at 10° from the normal to the ab plane, with a harmonic mean of 54. Their band comes within 0.02 eV of that edge at Γ, where the gap counts as direct. Their density-of-states mass, with all bands and valleys, is 23.5 mₑ. At the edge's own wavevector, the next band lies 0.06 eV higher. Among the states within 0.1 eV of the edge, that vertical distance falls to zero.", "Holes, whose edge lies at Γ: 14.0 mₑ at 9° from [11−1], 61 at 12° from [111] and 96 at 13° from [1−10], with a harmonic mean of 30.5. Their density-of-states mass, with all bands and valleys, is 18.5 mₑ. At the edge's own wavevector, the next band lies 0.23 eV lower. Among the states within 0.1 eV of the edge, that vertical distance falls to about 0.05 eV."], "on_the_method": {"known_error": "We have no test on bands as narrow as its electrons' and holes', whose masses depend strongly on the functional, and whose real carriers often hop as small polarons."}}, "run_times": {"this_property": ["r²SCAN single point with band energies, 4 runs (20 atoms, 36 k-points): from 13 s (bands at 100 k-points) to 23 s (bands at 320 k-points) on 16 vCPUs (AMD EPYC), summing to 72 s.", "r²SCAN single point with band energies (20 atoms, 36 k-points, bands at 2 k-points): 16 s on 4 vCPUs (AMD EPYC).", "BoltzTraP2, band interpolation and Boltzmann transport (20 atoms, 7 bands, 187 irreducible k-points): 6 s on 4 vCPUs (Intel Xeon).", "Together these used 21 vCPU-minutes."]}}